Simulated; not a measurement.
{"property": "segregation of a dopant, solute or vacancy to a planar fault", "host": "GaSb", "host_structure": "zinc-blende", "fault": "coherent twin boundary on (1 1 1)", "guest": "Sn on a site of Ga, at a charge of +1", "series": ["Guests on sites of Ga at the coherent twin boundary on (1 1 1) in zinc-blende GaSb"], "definition": "A segregation energy is that of the cell with the guest at a site, less that with it at the reference, 8.4 Å from the fault's middle. A negative one means that the fault binds the guest. The twin is a rotated one, which keeps the crystal's polarity. The cell has a uniform background of opposite charge, and no free carriers. The record is for this charge alone, which needn't be the stable one. The fault is polar: in r²SCAN an electron's potential energy steps by −0.009 eV across it, as the height rises towards the cation face. So a positive guest lies 0.009 eV higher anywhere above the fault, until free carriers screen the step. Its energies are shifted to count from the crystal on the other side, with the repeated cell's own field taken out. Every method takes r²SCAN's step, so they agree more than they otherwise would.", "method": "r²SCAN, with plane waves and PAW, in a fixed periodic cell of 240 sites, in which the faults lie 18 Å apart and the guest 15.0 Å from its images. The learned potential PET-MAD, which knows no charge, relaxed 20 starts, with the guest or its neighbours pushed off each site. r²SCAN relaxed every atom, from each ideal site, shaken and without symmetry. The plane waves faded out smoothly about a cutoff of 360 eV, with Gaussian smearing of 0.01 eV, and energies are taken to zero width. The k-mesh was 2×2×1, shifted off Γ. The DFT code's search for lower electronic states ran on each final structure, and included magnetic ones. HSE06 and PBEsol repeated the main sites as single points on r²SCAN's structures, at 300 and 300 eV. The structures were scaled by 0.997 for PBEsol, which brings the pure host to that functional's own volume. There is no spin–orbit coupling, and no vibration or temperature. Neighbours are listed out to 3.24 Å, or to 1.22 times the nearest one's distance if that is more.", "known_errors": "No segregation energy has been checked against a measurement. Wider or longer cells moved ten guests' energies by 0.003 eV (3%) on average, and at most by 0.019. A search with about three times the starts, and harder shakes, changed one of 32 cases drawn at random by over 0.01 eV: an interstitial H, by 0.08. None of those guests had a lone pair.", "segregation_energy_on_the_site_nearest_the_fault's_middle_eV": {"r2SCAN": -0.033, "HSE06": -0.025, "PBEsol": -0.034}, "agreement": "The methods agree on the sign. They span 0.009, or 29% of their mean size.", "sites": [{"height_ang": -1.34, "segregation_energy_eV": {"r2SCAN": -0.033, "HSE06": -0.025, "PBEsol": -0.034}, "r2SCAN": {"without_the_guest": {"stacking": "hexagonal", "neighbours_ang": "3 Sb at 2.657, 1 Sb at 2.672", "bader_charge_e": 0.38}, "neighbours_ang": "3 Sb at 2.815, 1 Sb at 2.828", "move_off_the_site_ang": 0.01, "bader_charge_e": 0.36, "gap_on_a_mesh_that_misses_the_band_edges_eV": 0.95}}, {"height_ang": 2.22, "segregation_energy_eV": {"r2SCAN": -0.007, "HSE06": -0.004, "PBEsol": -0.007}, "r2SCAN": {"without_the_guest": {"stacking": "cubic", "neighbours_ang": "4 Sb at 2.655", "bader_charge_e": 0.38}, "neighbours_ang": "4 Sb at 2.812", "move_off_the_site_ang": 0.01, "bader_charge_e": 0.37, "gap_on_a_mesh_that_misses_the_band_edges_eV": 0.92}}, {"height_ang": -4.88, "segregation_energy_eV": {"r2SCAN": 0.0}, "r2SCAN": {"without_the_guest": {"stacking": "cubic", "neighbours_ang": "4 Sb at 2.655", "bader_charge_e": 0.38}, "neighbours_ang": "4 Sb at 2.811", "move_off_the_site_ang": 0.01, "bader_charge_e": 0.37, "gap_on_a_mesh_that_misses_the_band_edges_eV": 0.99}}, {"height_ang": 5.76, "segregation_energy_eV": {"r2SCAN": 0.007}, "r2SCAN": {"without_the_guest": {"stacking": "cubic", "neighbours_ang": "4 Sb at 2.655", "bader_charge_e": 0.38}, "neighbours_ang": "4 Sb at 2.812", "move_off_the_site_ang": 0.01, "bader_charge_e": 0.37, "gap_on_a_mesh_that_misses_the_band_edges_eV": 0.98}}, {"height_ang": -8.42, "role": "the reference", "stands_at_eV": 0.0, "r2SCAN": {"without_the_guest": {"stacking": "cubic", "neighbours_ang": "4 Sb at 2.655", "bader_charge_e": 0.38}, "neighbours_ang": "4 Sb at 2.812", "move_off_the_site_ang": 0.01, "bader_charge_e": 0.37, "gap_on_a_mesh_that_misses_the_band_edges_eV": 0.97}}], "clean_fault_r2SCAN": {"energy_mJ_per_m2": 21.5, "expansion_along_the_normal_ang": 0.014, "volume_for_each_site_ang3": 28.85}, "perfect_crystal_r2SCAN": {"space_group": "F-43m (216)", "unstrained_cell_to_which_the_indices_refer": {"a_ang": 6.132, "b_ang": 6.132, "c_ang": 6.132, "alpha": 90.0, "beta": 90.0, "gamma": 90.0}, "bulk_modulus_at_fixed_shape_and_sites_GPa": 54, "unstrained_gap_eV": 0.42}, "structures_r2SCAN": {"about": "The atoms are those nearest the guest, in Å from it, with z along the fault's normal.", "cell_ang": [[13.009, -7.511, 0.0], [0.0, 15.021, 0.0], [0.0, 0.0, 35.433]], "at_a_height_of_-1.34_ang": ["Sn 0.000 0.000 0.000", "Sb 2.295 1.325 -0.946", "Sb 0.000 -2.651 -0.946", "Sb -2.296 1.325 -0.946", "Sb -0.001 -0.001 2.828", "Ga 2.176 3.808 0.017", "Ga 4.386 -0.020 0.017", "Ga -2.210 -3.788 0.017", "Ga 2.211 -3.788 0.017", "Ga -4.386 -0.020 0.017", "Ga -2.175 3.809 0.017", "Ga -2.174 1.255 -3.609", "Ga 2.175 1.255 -3.609", "Ga 0.001 -2.511 -3.609", "Ga 2.211 1.276 3.590", "Ga -0.001 -2.556 3.590", "Ga -2.214 1.277 3.590"], "at_the_reference": ["Sn 0.000 0.000 0.000", "Sb 0.000 0.000 2.812", "Sb 2.294 1.324 -0.943", "Sb -2.294 1.325 -0.943", "Sb 0.001 -2.650 -0.943", "Ga -4.384 -0.021 0.016", "Ga 2.175 3.808 0.016", "Ga -2.210 -3.787 0.016", "Ga 4.386 -0.022 0.016", "Ga 2.212 -3.787 0.016", "Ga -2.173 3.809 0.016", "Ga -2.212 -1.277 3.572", "Ga 2.214 -1.278 3.572", "Ga 0.001 2.556 3.572", "Ga -2.174 1.255 -3.607", "Ga 0.001 -2.511 -3.607", "Ga 2.176 1.255 -3.607"]}, "run_times": ["r²SCAN relaxation of the perfect crystal, in the DFT code (2 atoms): 9 s on 8 vCPUs (AMD EPYC).", "r²SCAN relaxation of a fault, with single points of it and of the perfect crystal, in the DFT code, 2 runs (20 to 40 atoms): 244 to 371 s each on 16 vCPUs (AMD EPYC, Intel Xeon).", "a search of a guest's sites and forms on the learned potential PET-MAD (240 atoms): 131 s on 16 vCPUs (AMD EPYC).", "r²SCAN runs of the wide cell without a guest, in the DFT code, 2 runs (240 atoms): 81 to 748 s each on 16 vCPUs (Intel Xeon).", "r²SCAN relaxation and single point of a guest at one site, in the DFT code, 5 runs (240 atoms): 719 to 1,492 s each on 16 vCPUs (AMD EPYC, Intel Xeon, Intel Xeon 6975P-C).", "HSE06 single points on r²SCAN's structures, in the DFT code (240 atoms): 124 s on one H100.", "PBEsol search for the perfect crystal's volume, in the DFT code (2 atoms): 5 s on 8 vCPUs (AMD EPYC).", "PBEsol single points on r²SCAN's structures, in the DFT code, 3 runs (240 atoms): 23 to 26 s each on one H100."]}